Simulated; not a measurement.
{"material": "Fm-3m PbS(100) on Pbam PbZrO₃(001)", "family": "junctions of semiconductors and insulators", "design": {"substrate": "PbZrO3", "film": "PbS", "fit": 1}, "method": "One abrupt interface between two stoichiometric slabs in vacuum, at 0 K, with the film strained to the substrate. Indices are on the axes of each space group's standard setting. Each crystal was relaxed beforehand in r²SCAN+rVV10 in VASP. The learned potential PET-MAD ranked its faces and endings, and with D3 chose the arrangement, and but for magnetic metals and some other magnets set the film's thinning and inner displacements and each slab's far face, which DFT holds as they are. r²SCAN+rVV10 in our DFT code (PAW, 480 eV, dipole correction) relaxed up to 6 Å on each side of the interface, and the same atoms of each slab alone, for up to three pairs of endings. The values are those of the pair with the highest work of separation less the cost of its two cuts, which is the potential's less what the bare slabs gain in DFT. Band edges are those of the unstrained bulk crystals in HSE06, plus any spin–orbit shift, lined up by the atoms' potentials in each slab's middle, and followed to the interface along any field there. The spin–orbit shifts of PbZrO₃ and PbS are HSE06's own, on that build. They're how far the whole zone's edges move, against the mean potential, when the coupling is turned on.", "check_against_measurements": {"summary": "The valence offsets were compared with published measurements on 103 pairs, whatever face was measured, and the conduction offsets on 40, many of them derived from measured gaps. They were 0.91 and 0.93 eV off (root mean square). Half of the valence offsets were within 0.38 eV, but 19 missed by over 1 eV, and the worst by 3.9 eV. Sorted afterwards, those with a face that is said to be made neutral by a partly filled plane, or with a warning of a field, did no better than predicting no change, and those with a gap of over 6 eV were about 1.2 eV off. The work and the dipole are unchecked. About a fifth of the library was added after this comparison: most of its magnets, ordered alloys and semimetals, every crystal of over 24 atoms, and those with Pr, Nd or a noble gas.", "properties": {"valence offset": {"bar": "missed, with a mean error in a change of 0.92 eV, against a bar of 0.35 and 1.76 for predicting no change", "least_change_taken_as_resolved": "0.95 eV"}, "conduction offset": {"bar": "missed, with a mean error in a change of 0.70 eV, against a bar of 0.35 and 1.42 for predicting no change", "least_change_taken_as_resolved": "0.95 eV"}}}, "known_limit": "Our DFT code often warns that a k-mesh, which is shifted off Γ, lacks the crystal's symmetry. For 107 bulk crystals with that warning, the HSE06 gaps were within 0.1 eV of VASP's. Its effect on the slabs is untested.", "warnings": ["Only those faces of PbZrO₃ that have small cells were tried, so it may have one of lower energy.", "Nothing tests how far the two crystals would react in time, or whether this interface could be grown. Other faces, endings or oxygen contents can give very different values."], "caution": "Some of these results are doubtful; see the notes after them.", "substrate": {"formula": "PbZrO3", "space_group": "Pbam", "lattice_lengths_A": [5.88, 11.804, 8.193], "face": "(001)", "cells_in_the_ending": 1, "outer_planes_before_relaxing": "O₄, Zr₄O₄ at 0.5 Å, Pb₄O₄ at 2.4 Å", "on_the_relaxed_bare_face": "each element's outermost atom lies at a depth of 0.0 Å for O, 0.4 Å for Zr and 2.2 Å for Pb", "hse06_gap_eV": 3.46, "r2scan_rvv10_gap_without_spin_orbit_coupling_eV": 3.12, "spin_orbit_coupling_included": true, "bare_ionisation_energy_eV": 5.81, "bare_electron_affinity_eV": 2.35}, "film": {"formula": "PbS", "space_group": "Fm-3m", "lattice_lengths_A": [5.944, 5.944, 5.944], "face": "(100)", "cells_in_the_ending": 1, "outer_planes_before_relaxing": "PbS, PbS at 3.0 Å", "on_the_relaxed_bare_face": "each element's outermost atom lies at a depth of 0.0 Å for Pb and 0.1 Å for S", "note": "The lattice lengths are the unstrained crystal's, and the bare levels the strained film's.", "hse06_gap_eV": 0.3, "r2scan_rvv10_gap_without_spin_orbit_coupling_eV": 0.59, "spin_orbit_coupling_included": true, "bare_ionisation_energy_eV": 4.35, "bare_electron_affinity_eV": 4.05}, "fit": "4 cells of PbS(100) on 1 of PbZrO₃(001), with [001] along [100], in 69.4 Å² and 184 atoms; the film is strained by −0.7% and −1.1% in the plane and +0.5% along its normal", "values": {"valence_offset_eV": 1.74, "conduction_offset_eV": -1.41, "work_of_separation_J_per_m2": 1.27, "shortest_distance_across_A": 2.62, "interface_dipole_eV": 0.29, "alignment": "straddling (type I), with the lower conduction edge in PbS and the higher valence edge in PbS"}, "standard_errors": {"work_of_separation_J_per_m2": 0.01, "valence_offset_eV": 0.01, "conduction_offset_eV": 0.01, "interface_dipole_eV": 0.03, "shortest_distance_across_A": 0.03}, "definitions": {"valence_offset_eV": "The film's valence edge less the substrate's.", "conduction_offset_eV": "The film's conduction edge less the substrate's.", "work_of_separation_J_per_m2": "The energy to part the interface into two relaxed slabs, with the film still strained.", "shortest_distance_across_A": "The shortest distance between an atom of the substrate and one of the film.", "interface_dipole_eV": "How far joining raises the film's levels against the substrate's, from where a common vacuum level puts them.", "standard_errors": "Rough allowances for tied endings, a field in a slab, charge in r²SCAN's bands or a semimetal's gap on the k-mesh. They aren't statistical, and leave out the method's own error."}, "search": ["the learned potential PET-MAD, with D3's dispersion, relaxed 30 placings of 3 pairs of endings, and has a work of separation of 1.27 J/m² for this one", "PbZrO₃ ends, before relaxing and in one cell of its face, in O₄, Zr₄O₄ at 0.5 Å, Pb₄O₄ at 2.4 Å", "PbS ends, before relaxing and in one cell of its face, in PbS, PbS at 3.0 Å"], "other_endings": ["in the same DFT with PbZrO₃ ending in Zr₄O₄, O₄ at 0.5 Å, Pb₄O₄ at 2.3 Å, which ranks 0.02 J/m² behind: valence offset +1.76 eV, conduction offset −1.39 eV, dipole +0.34 eV and work of separation 1.26 J/m², with a bare ionisation energy of 5.77 eV for PbZrO₃ and S–Zr nearest across (its joined cell's furthest atom, of O, moved 0.35 Å)", "in the same DFT with PbZrO₃ ending in Pb₄O₄, Zr₄O₄ at 1.9 Å, O₄ at 2.3 Å, which ranks 0.62 J/m² behind: valence offset +1.72 eV, conduction offset −1.43 eV, dipole +0.71 eV and work of separation 0.66 J/m², with a bare ionisation energy of 5.37 eV for PbZrO₃ and Pb–O nearest across (its joined cell's furthest atom, of Pb, moved 0.26 Å)", "another pair of endings ties with the first, in this ranking or in the potential's alone, so its values could have come first"], "bonding": "shortest distance across 2.62 Å (Pb–O, the film's atom first); contacts within 1.17 times their covalent radii and 0.7 Å of both atoms' shortest: S–Zr 5.8 per nm² at 2.69–2.70 Å", "structure": {"cell_A": [[5.88, 0.0, 0.0], [0.0, 11.804, 0.0], [0.0, 0.0, 60.48]], "symbols": "Pb Pb Pb Pb O O O O O O O O Zr Zr Zr Zr O O O O Pb Pb Pb Pb O O O O O O O O Zr Zr Zr Zr O O O O Pb Pb Pb Pb O O O O O O O O Zr Zr Zr Zr O O O O Pb Pb Pb Pb O O O O O O O O Zr Zr Zr Zr O O O O Pb Pb Pb Pb O O O O O O O O Zr Zr Zr Zr O O O O Pb Pb Pb Pb O O O O O O O O Zr Zr Zr Zr O O O O Pb S Pb S Pb S Pb S Pb S Pb S Pb S Pb S Pb S Pb S Pb S Pb S Pb S Pb S Pb S Pb S Pb S Pb S Pb S Pb S Pb S Pb S Pb S Pb S Pb S Pb S Pb S Pb S Pb S Pb S Pb S Pb S", "substrate_atoms": 120, "positions_from_the_learned_potential_A": [[0.82, 1.59, 7.14], [4.79, 10.03, 7.48], [3.76, 4.32, 7.14], [1.85, 7.67, 7.49], [1.24, 9.85, 7.45], [4.61, 2.26, 7.61], [4.18, 7.85, 7.45], [1.67, 3.64, 7.61], [0.28, 0.32, 9.04], [3.23, 5.58, 9.04], [0.26, 6.09, 9.28], [3.19, 11.62, 9.28], [4.49, 7.27, 9.41], [1.43, 4.41, 9.55], [4.36, 1.49, 9.55], [1.54, 10.44, 9.41], [5.47, 9.19, 9.55], [0.03, 3.01, 10.05], [2.97, 2.89, 10.05], [2.53, 8.52, 9.55], [1.24, 1.54, 11.54], [4.63, 10.25, 11.55], [4.18, 4.36, 11.54], [1.69, 7.46, 11.55], [1.18, 10.56, 11.48], [4.71, 1.02, 11.56], [4.12, 7.15, 11.48], [1.77, 4.88, 11.56], [0.18, 2.82, 13.32], [5.7, 8.99, 13.32], [2.76, 8.72, 13.32], [3.12, 3.09, 13.32], [1.42, 4.43, 13.58], [4.46, 7.37, 13.58], [1.52, 10.34, 13.58], [4.36, 1.47, 13.58], [0.0, 5.9, 13.76], [2.94, 0.0, 13.76], [0.0, 0.0, 13.97], [2.94, 5.9, 13.97], [1.19, 1.45, 15.63], [4.69, 10.35, 15.63], [4.13, 4.45, 15.63], [1.75, 7.35, 15.63], [1.32, 9.95, 15.63], [4.56, 1.86, 15.63], [4.26, 7.76, 15.63], [1.62, 4.04, 15.63], [0.0, 0.0, 17.29], [2.94, 5.9, 17.29], [0.0, 5.9, 17.49], [2.94, 0.0, 17.49], [4.46, 7.37, 17.67], [1.42, 4.43, 17.67], [4.36, 1.47, 17.67], [1.52, 10.34, 17.67], [5.7, 8.99, 17.94], [0.18, 2.82, 17.94], [3.12, 3.09, 17.94], [2.76, 8.72, 17.94], [1.23, 1.52, 19.73], [4.65, 10.28, 19.73], [4.17, 4.38, 19.73], [1.71, 7.42, 19.73], [1.18, 10.69, 19.73], [4.7, 1.11, 19.73], [4.12, 7.01, 19.73], [1.76, 4.79, 19.73], [0.18, 2.82, 21.51], [5.7, 8.99, 21.51], [2.76, 8.72, 21.51], [3.12, 3.09, 21.51], [1.42, 4.43, 21.78], [4.46, 7.37, 21.78], [1.52, 10.34, 21.78], [4.36, 1.47, 21.78], [0.0, 5.9, 21.96], [2.94, 0.0, 21.96], [0.0, 0.0, 22.16], [2.94, 5.9, 22.16], [1.19, 1.45, 23.82], [4.69, 10.35, 23.82], [4.13, 4.45, 23.82], [1.75, 7.35, 23.82], [1.32, 9.95, 23.82], [4.56, 1.86, 23.82], [4.26, 7.76, 23.82], [1.62, 4.04, 23.82], [0.0, 0.0, 25.48], [2.94, 5.9, 25.48], [0.01, 5.91, 25.7], [2.95, 11.8, 25.7], [4.46, 7.36, 25.85], [1.42, 4.42, 25.87], [4.36, 1.48, 25.86], [1.52, 10.34, 25.85], [5.71, 8.98, 26.13], [0.17, 2.83, 26.16], [3.11, 3.07, 26.16], [2.77, 8.73, 26.13], [1.23, 1.56, 28.03], [4.61, 10.24, 27.92], [4.17, 4.34, 28.03], [1.67, 7.46, 27.92], [1.2, 10.62, 27.93], [4.68, 1.11, 27.92], [4.14, 7.08, 27.93], [1.74, 4.79, 27.92], [0.04, 2.98, 29.7], [5.66, 9.03, 29.8], [2.71, 8.67, 29.8], [2.98, 2.92, 29.7], [1.44, 4.5, 29.92], [4.41, 7.35, 29.92], [1.47, 10.35, 29.93], [4.38, 1.4, 29.92], [0.15, 6.06, 30.08], [3.09, 11.64, 30.08], [0.19, 0.18, 30.24], [3.13, 5.72, 30.24], [1.4, 4.43, 53.34], [4.35, 4.42, 53.28], [4.35, 4.43, 50.5], [1.41, 4.43, 50.55], [1.4, 4.43, 47.39], [4.34, 4.43, 47.39], [4.34, 4.43, 44.4], [1.4, 4.43, 44.4], [1.4, 4.43, 41.42], [4.34, 4.43, 41.42], [4.34, 4.43, 38.43], [1.4, 4.43, 38.43], [1.4, 4.41, 35.46], [4.34, 4.46, 35.38], [4.26, 4.55, 32.29], [1.45, 4.32, 32.6], [1.4, 10.33, 53.34], [4.35, 10.33, 53.28], [4.35, 10.33, 50.5], [1.41, 10.33, 50.55], [1.4, 10.34, 47.39], [4.34, 10.34, 47.39], [4.34, 10.34, 44.4], [1.4, 10.34, 44.4], [1.4, 10.34, 41.42], [4.34, 10.34, 41.42], [4.34, 10.34, 38.43], [1.4, 10.34, 38.43], [1.42, 10.33, 35.47], [4.37, 10.37, 35.35], [4.37, 10.42, 32.34], [1.47, 10.23, 32.62], [4.34, 7.38, 53.34], [1.41, 7.37, 53.28], [1.41, 7.38, 50.5], [4.35, 7.38, 50.55], [4.34, 7.38, 47.39], [1.4, 7.38, 47.39], [1.4, 7.38, 44.4], [4.34, 7.38, 44.4], [4.34, 7.38, 41.42], [1.4, 7.38, 41.42], [1.4, 7.38, 38.43], [4.34, 7.38, 38.43], [4.36, 7.39, 35.47], [1.43, 7.35, 35.35], [1.43, 7.3, 32.34], [4.41, 7.48, 32.62], [4.34, 1.47, 53.34], [1.41, 1.47, 53.28], [1.41, 1.48, 50.5], [4.35, 1.48, 50.55], [4.34, 1.48, 47.39], [1.4, 1.48, 47.39], [1.4, 1.48, 44.4], [4.34, 1.48, 44.4], [4.34, 1.48, 41.42], [1.4, 1.48, 41.42], [1.4, 1.48, 38.43], [4.34, 1.48, 38.43], [4.34, 1.51, 35.46], [1.4, 1.45, 35.38], [1.32, 1.36, 32.29], [4.38, 1.58, 32.6]], "relaxed_positions_A": [[0.82, 1.59, 7.14], [4.79, 10.03, 7.48], [3.76, 4.32, 7.14], [1.85, 7.67, 7.49], [1.24, 9.85, 7.45], [4.61, 2.26, 7.61], [4.18, 7.85, 7.45], [1.67, 3.64, 7.61], [0.28, 0.32, 9.04], [3.23, 5.58, 9.04], [0.26, 6.09, 9.28], [3.19, 11.62, 9.28], [4.49, 7.27, 9.41], [1.43, 4.41, 9.55], [4.36, 1.49, 9.55], [1.54, 10.44, 9.41], [5.47, 9.19, 9.55], [0.03, 3.01, 10.05], [2.97, 2.89, 10.05], [2.53, 8.52, 9.55], [1.24, 1.54, 11.54], [4.63, 10.25, 11.55], [4.18, 4.36, 11.54], [1.69, 7.46, 11.55], [1.18, 10.56, 11.48], [4.71, 1.02, 11.56], [4.12, 7.15, 11.48], [1.77, 4.88, 11.56], [0.18, 2.82, 13.32], [5.7, 8.99, 13.32], [2.76, 8.72, 13.32], [3.12, 3.09, 13.32], [1.42, 4.43, 13.58], [4.46, 7.37, 13.58], [1.52, 10.34, 13.58], [4.36, 1.47, 13.58], [0.0, 5.9, 13.76], [2.94, 0.0, 13.76], [0.0, 0.0, 13.97], [2.94, 5.9, 13.97], [1.19, 1.45, 15.63], [4.69, 10.35, 15.63], [4.13, 4.45, 15.63], [1.75, 7.35, 15.63], [1.32, 9.95, 15.63], [4.56, 1.86, 15.63], [4.26, 7.76, 15.63], [1.62, 4.04, 15.63], [0.0, 0.0, 17.29], [2.94, 5.9, 17.29], [0.0, 5.9, 17.49], [2.94, 0.0, 17.49], [4.46, 7.37, 17.67], [1.42, 4.43, 17.67], [4.36, 1.47, 17.67], [1.52, 10.34, 17.67], [5.7, 8.99, 17.94], [0.18, 2.82, 17.94], [3.12, 3.09, 17.94], [2.76, 8.72, 17.94], [1.23, 1.52, 19.73], [4.65, 10.28, 19.73], [4.17, 4.38, 19.73], [1.71, 7.42, 19.73], [1.18, 10.69, 19.73], [4.7, 1.11, 19.73], [4.12, 7.01, 19.73], [1.76, 4.79, 19.73], [0.18, 2.82, 21.51], [5.7, 8.99, 21.51], [2.76, 8.72, 21.51], [3.12, 3.09, 21.51], [1.42, 4.43, 21.78], [4.46, 7.37, 21.78], [1.52, 10.34, 21.78], [4.36, 1.47, 21.78], [0.0, 5.9, 21.96], [2.94, 0.0, 21.96], [0.0, 0.0, 22.16], [2.94, 5.9, 22.16], [1.19, 1.45, 23.82], [4.69, 10.35, 23.82], [4.13, 4.45, 23.82], [1.75, 7.35, 23.82], [1.32, 9.95, 23.82], [4.56, 1.86, 23.82], [4.26, 7.76, 23.82], [1.62, 4.04, 23.82], [0.0, 0.0, 25.48], [2.94, 5.9, 25.48], [0.01, 5.91, 25.69], [2.95, 11.8, 25.69], [4.46, 7.37, 25.85], [1.42, 4.42, 25.87], [4.36, 1.48, 25.87], [1.52, 10.34, 25.85], [5.71, 8.98, 26.13], [0.17, 2.83, 26.16], [3.11, 3.08, 26.16], [2.76, 8.73, 26.13], [1.24, 1.55, 28.04], [4.6, 10.26, 27.93], [4.18, 4.35, 28.04], [1.66, 7.45, 27.93], [1.2, 10.63, 27.92], [4.67, 1.1, 27.92], [4.14, 7.08, 27.92], [1.73, 4.8, 27.92], [0.04, 2.99, 29.71], [5.66, 9.04, 29.8], [2.72, 8.67, 29.8], [2.98, 2.91, 29.71], [1.45, 4.5, 29.92], [4.41, 7.35, 29.92], [1.47, 10.35, 29.92], [4.39, 1.41, 29.92], [0.17, 6.08, 30.06], [3.11, 11.63, 30.06], [0.21, 0.2, 30.22], [3.15, 5.7, 30.22], [1.41, 4.42, 53.34], [4.35, 4.42, 53.29], [4.36, 4.43, 50.5], [1.42, 4.43, 50.55], [1.41, 4.43, 47.4], [4.35, 4.43, 47.4], [4.35, 4.43, 44.41], [1.41, 4.43, 44.41], [1.41, 4.43, 41.42], [4.35, 4.43, 41.42], [4.35, 4.43, 38.44], [1.41, 4.43, 38.44], [1.4, 4.4, 35.48], [4.34, 4.46, 35.38], [4.26, 4.54, 32.3], [1.45, 4.35, 32.61], [1.41, 10.33, 53.34], [4.35, 10.32, 53.29], [4.36, 10.33, 50.5], [1.42, 10.33, 50.55], [1.41, 10.33, 47.4], [4.35, 10.33, 47.4], [4.35, 10.33, 44.41], [1.41, 10.33, 44.41], [1.41, 10.33, 41.42], [4.35, 10.33, 41.42], [4.35, 10.33, 38.44], [1.41, 10.33, 38.44], [1.42, 10.33, 35.49], [4.37, 10.36, 35.36], [4.37, 10.41, 32.37], [1.46, 10.25, 32.62], [4.35, 7.37, 53.34], [1.41, 7.37, 53.29], [1.42, 7.38, 50.5], [4.36, 7.38, 50.55], [4.35, 7.38, 47.4], [1.41, 7.38, 47.4], [1.41, 7.38, 44.41], [4.35, 7.38, 44.41], [4.35, 7.38, 41.42], [1.41, 7.38, 41.42], [1.41, 7.38, 38.44], [4.35, 7.38, 38.44], [4.36, 7.38, 35.49], [1.43, 7.34, 35.35], [1.43, 7.31, 32.37], [4.4, 7.46, 32.62], [4.35, 1.47, 53.34], [1.41, 1.47, 53.29], [1.42, 1.48, 50.5], [4.36, 1.47, 50.55], [4.35, 1.48, 47.4], [1.41, 1.48, 47.4], [1.41, 1.48, 44.41], [4.35, 1.48, 44.41], [4.35, 1.48, 41.42], [1.41, 1.48, 41.42], [1.41, 1.48, 38.44], [4.35, 1.48, 38.44], [4.34, 1.5, 35.48], [1.4, 1.44, 35.38], [1.32, 1.37, 32.3], [4.39, 1.55, 32.61]], "largest_force_eV_per_A": 0.042}, "notes_on_the_results": {"warnings": ["Spin–orbit coupling may close or invert PbS's gap, so its edges may be out by a few tenths of an eV.", "The comparison with measurements had no search of the whole zone, and took every spin–orbit shift from r²SCAN, so it doesn't test how the edges of PbZrO₃ and PbS are found here."]}, "run_times": ["structure search with the learned potential PET-MAD and D3 (184 atoms): 555 s on 16 vCPUs (AMD EPYC).", "r²SCAN+rVV10 potentials and edges of a bulk crystal in our DFT code, 2 runs (2 to 40 atoms): 5 to 16 s each on 16 vCPUs (AMD EPYC, Intel Xeon).", "HSE06 band edges of a bulk crystal in our DFT code (40 atoms): 50 s on 60 vCPUs (AMD EPYC).", "HSE06 band edges of a bulk crystal in our DFT code (2 atoms): 8 s on 16 vCPUs (AMD EPYC).", "r²SCAN+rVV10 relaxation of a slab in our DFT code, 7 runs (64 to 184 atoms): 42 to 671 s each on 16 vCPUs (AMD EPYC, Intel Xeon).", "r²SCAN+rVV10 single point of a slab in our DFT code, 7 runs (64 to 184 atoms): 19 to 229 s each on 16 vCPUs (AMD EPYC, Intel Xeon).", "HSE06 band edges of PbZrO₃, at listed points and over the zone, in our DFT code (40 atoms): 43 s on 16 vCPUs (AMD EPYC).", "HSE06 band edges of PbZrO₃ over the zone, without and with spin–orbit coupling, each started from r²SCAN, in our DFT code (40 atoms): 4,002 s on 16 vCPUs (Intel Xeon).", "HSE06 band edges of PbS, at listed points and over the zone, in our DFT code (2 atoms): 9 s on 16 vCPUs (AMD EPYC).", "HSE06 band edges of PbS over the zone, without and with spin–orbit coupling, each started from r²SCAN, in our DFT code (2 atoms): 54 s on 16 vCPUs (Intel Xeon)."]}